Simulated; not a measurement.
{"material": "Ia-3 Gd₂O₃(110) on R3c LiTaO₃(11-20)", "family": "junctions of semiconductors and insulators", "design": {"substrate": "LiTaO3", "film": "Gd2O3", "fit": 1}, "method": "One abrupt interface between two stoichiometric slabs in vacuum, at 0 K, with the film strained to the substrate. Indices are on the axes of each space group's standard setting. Each crystal was relaxed beforehand in r²SCAN+rVV10 in VASP. The learned potential PET-MAD ranked its faces and endings, and with D3 chose the arrangement, and but for magnetic metals and some other magnets set the film's thinning and inner displacements and each slab's far face, which DFT holds as they are. r²SCAN+rVV10 in our DFT code (PAW, 480 eV, dipole correction) relaxed up to 6 Å on each side of the interface, and the same atoms of each slab alone, for up to three pairs of endings. The values are those of the pair with the highest work of separation less the cost of its two cuts, which is the potential's less what the bare slabs gain in DFT. That pair's bare substrate is then looked up in a table, made once beforehand, of the slabs that this library's calculations relaxed for the same cut of that face. The lowest in the same cell and on the same k-mesh is taken, unless one on another mesh, or in a smaller cell that tiles this one, is clearly lower. Any with more paired anions is passed over. The table's slab is run as it stands, in this cell and on this k-mesh, and here it's 0.13 J/m² lower than the search's own. So the work of separation, the substrate's bare levels and the dipole are that slab's. The bare film is the search's own, and may not be its lowest. The field that carries the joined cell's band edges to the interface is still fitted with the search's own slab. Band edges are those of the unstrained bulk crystals in HSE06, plus any spin–orbit shift, lined up by the atoms' potentials in each slab's middle, and followed to the interface along any field there. The spin–orbit shifts of LiTaO₃ and Gd₂O₃ are from r²SCAN in VASP.", "check_against_measurements": {"summary": "The valence offsets were compared with published measurements on 103 pairs, whatever face was measured, and the conduction offsets on 40, many of them derived from measured gaps. They were 0.91 and 0.93 eV off (root mean square). Half of the valence offsets were within 0.38 eV, but 19 missed by over 1 eV, and the worst by 3.9 eV. Sorted afterwards, those with a face that is said to be made neutral by a partly filled plane, or with a warning of a field, did no better than predicting no change, and those with a gap of over 6 eV were about 1.2 eV off. The work and the dipole are unchecked. About a fifth of the library was added after this comparison: most of its magnets, ordered alloys and semimetals, every crystal of over 24 atoms, and those with Pr, Nd or a noble gas.", "properties": {"valence offset": {"bar": "missed, with a mean error in a change of 0.92 eV, against a bar of 0.35 and 1.76 for predicting no change", "least_change_taken_as_resolved": "0.95 eV"}, "conduction offset": {"bar": "missed, with a mean error in a change of 0.70 eV, against a bar of 0.35 and 1.42 for predicting no change", "least_change_taken_as_resolved": "0.95 eV"}}}, "known_limit": "Where our DFT code holds a lanthanide's 4f shell in the core, it uses pslibrary's PAW files with an added f projector. That projector was set by agreement with VASP, so a repeat in VASP isn't wholly independent. Our DFT code often warns that a k-mesh, which is shifted off Γ, lacks the crystal's symmetry. For 107 bulk crystals with that warning, the HSE06 gaps were within 0.1 eV of VASP's. Its effect on the slabs is untested.", "warnings": ["The 4f electrons of Gd are held in the core, as for a trivalent atom, by pslibrary's PAW files with an added f projector that was set by agreement with VASP.", "Only those faces of Gd₂O₃ that have small cells were tried, so it may have one of lower energy.", "Nothing tests how far the two crystals would react in time, or whether this interface could be grown. Other faces, endings or oxygen contents can give very different values."], "caution": "Some of these results are doubtful; see the notes after them.", "substrate": {"formula": "LiTaO3", "space_group": "R3c", "lattice_lengths_A": [5.113, 5.113, 13.757], "face": "(11-20)", "cells_in_the_ending": 1, "outer_planes_before_relaxing": "O₂, O at 0.3 Å, Li₂Ta₂ at 1.0 Å, O₂ at 1.8 Å", "on_the_relaxed_bare_face": "each element's outermost atom lies at a depth of 0.0 Å for O, 0.0 Å for Li and 1.3 Å for Ta", "hse06_gap_eV": 5.23, "r2scan_rvv10_gap_without_spin_orbit_coupling_eV": 4.32, "spin_orbit_coupling_included": true, "bare_ionisation_energy_eV": 8.12, "bare_electron_affinity_eV": 2.88}, "film": {"formula": "Gd2O3", "space_group": "Ia-3", "lattice_lengths_A": null, "face": "(110)", "cells_in_the_ending": 1, "outer_planes_before_relaxing": "GdO₃, Gd₃O₂ at 0.4 Å, O at 0.6 Å, Gd₃O₃ at 2.1 Å", "on_the_relaxed_bare_face": "each element's outermost atom lies at a depth of 0.0 Å for O and 0.2 Å for Gd", "note": "The lattice lengths are the unstrained crystal's, and the bare levels the strained film's.", "hse06_gap_eV": 5.39, "r2scan_rvv10_gap_without_spin_orbit_coupling_eV": 4.34, "spin_orbit_coupling_included": true, "bare_ionisation_energy_eV": 5.97, "bare_electron_affinity_eV": 0.58}, "fit": null, "values": {"valence_offset_eV": 0.43, "conduction_offset_eV": 0.59, "work_of_separation_J_per_m2": 1.97, "shortest_distance_across_A": 1.91, "interface_dipole_eV": -1.71, "alignment": "staggered (type II), with the lower conduction edge in LiTaO₃ and the higher valence edge in Gd₂O₃"}, "standard_errors": {}, "definitions": {"valence_offset_eV": "The film's valence edge less the substrate's.", "conduction_offset_eV": "The film's conduction edge less the substrate's.", "work_of_separation_J_per_m2": "The energy to part the interface into two relaxed slabs, with the film still strained.", "shortest_distance_across_A": "The shortest distance between an atom of the substrate and one of the film.", "interface_dipole_eV": "How far joining raises the film's levels against the substrate's, from where a common vacuum level puts them."}, "search": ["the learned potential PET-MAD, with D3's dispersion, relaxed 64 placings of 4 pairs of endings, and has a work of separation of 2.08 J/m² for this one, against its own bare slabs", "LiTaO₃ ends, before relaxing and in one cell of its face, in O₂, O at 0.3 Å, Li₂Ta₂ at 1.0 Å, O₂ at 1.8 Å", "Gd₂O₃ ends, before relaxing and in one cell of its face, in GdO₃, Gd₃O₂ at 0.4 Å, O at 0.6 Å, Gd₃O₃ at 2.1 Å", "the potential has no spin, and was given Y in place of Gd"], "other_endings": ["with Gd₂O₃ ending in Gd₃O₃, GdO₃ at 0.4 Å, GdO₃ at 1.9 Å, Gd₃O₂ at 2.2 Å, the search's own cells rank 0.14 J/m² behind in the same DFT, and that pair was taken no further", "with LiTaO₃ ending in O, O at 0.7 Å, O at 1.0 Å, Li₂Ta₂ at 1.6 Å (the cut goes through a plane of O₃, and leaves it partly filled, with O), the search's own cells rank 0.24 J/m² behind in the same DFT, and that pair was taken no further"], "bonding": "shortest distance across 1.91 Å (O–Ta, the film's atom first); contacts within 1.17 times their covalent radii and 0.7 Å of both atoms' shortest: O–Ta 4.9 per nm² at 1.91–2.43 Å, Gd–O 8.6 per nm² at 2.17–2.72 Å, Gd–Li 2.5 per nm² at 2.83–2.94 Å", "structure": {"cell_A": [[-4.793, 7.446, 0.0], [-6.114, -7.446, 0.0], [0.0, 0.0, 51.2]], "symbols": "O O O Li Li Ta Ta O O O O O O Li Li Ta Ta O O O O O O Li Li Ta Ta O O O O O O Li Li Ta Ta O O O O O O Li Li Ta Ta O O O O O O Li Li Ta Ta O O O O O O Li Li Ta Ta O O O O O O Li Li Ta Ta O O O O O O Li Li Ta Ta O O O O O O Li Li Ta Ta O O O O O O Li Li Ta Ta O O O O O O Li Li Ta Ta O O O O O O Li Li Ta Ta O O O O O O Li Li Ta Ta O O O O O O Li Li Ta Ta O O O O O O Li Li Ta Ta O O O Gd O O O Gd Gd O O O Gd O Gd O O Gd Gd O O Gd O Gd O O O Gd Gd O O O Gd O Gd O O Gd Gd O O Gd O Gd O O O Gd Gd O O O Gd O Gd O O Gd Gd O O Gd O Gd O O O Gd Gd O O O Gd O Gd O O Gd Gd O O Gd O Gd O O O Gd Gd O O O Gd O Gd O O Gd Gd O O Gd O", "substrate_atoms": 160, "positions_from_the_learned_potential_A": [[-3.99, 1.0, 6.6], [-7.88, -2.13, 6.71], [-5.99, -4.05, 6.83], [-2.83, 3.69, 7.3], [-2.82, -0.28, 7.29], [-6.32, -2.28, 7.62], [-6.07, -5.87, 7.51], [-6.13, -0.31, 7.66], [-1.95, 2.04, 8.37], [-3.79, 4.83, 8.54], [-7.1, -2.74, 9.25], [-4.7, 1.89, 9.2], [-8.66, -0.3, 9.41], [-5.28, 0.11, 10.22], [-5.02, 3.65, 10.15], [-2.8, 1.63, 9.99], [-8.8, -2.09, 10.07], [-2.95, 3.41, 10.71], [-4.39, 5.75, 11.01], [-1.36, 1.02, 11.05], [-4.13, 1.06, 11.63], [-7.79, -1.76, 11.73], [-6.33, -4.02, 11.99], [-8.48, -3.7, 12.64], [-2.69, 0.02, 12.64], [-5.98, -2.09, 12.64], [-6.31, -5.82, 12.64], [-6.0, -0.29, 13.3], [-2.01, 1.98, 13.55], [-3.79, 4.75, 13.64], [-7.18, -2.69, 14.21], [-4.74, 1.98, 14.29], [-8.73, -0.29, 14.55], [-5.42, 0.02, 15.2], [-5.09, 3.74, 15.2], [-2.92, 1.63, 15.2], [-8.71, -2.09, 15.2], [-2.94, 3.43, 15.85], [-4.41, 5.71, 16.11], [-1.4, 1.03, 16.19], [-4.12, 1.03, 16.76], [-7.79, -1.74, 16.85], [-6.33, -4.02, 17.1], [-8.48, -3.7, 17.76], [-2.69, 0.02, 17.76], [-5.98, -2.09, 17.76], [-6.31, -5.82, 17.76], [-6.0, -0.29, 18.41], [-2.01, 1.98, 18.66], [-3.79, 4.75, 18.75], [-7.18, -2.69, 19.32], [-4.74, 1.98, 19.4], [-8.73, -0.29, 19.66], [-5.42, 0.02, 20.31], [-5.09, 3.74, 20.31], [-2.92, 1.63, 20.31], [-8.71, -2.09, 20.31], [-2.94, 3.43, 20.97], [-4.42, 5.71, 21.17], [-1.4, 1.08, 21.34], [-4.1, 1.02, 21.91], [-7.81, -1.74, 21.96], [-6.34, -4.03, 22.27], [-8.48, -3.68, 22.96], [-2.64, -0.04, 22.98], [-6.01, -2.12, 22.85], [-6.28, -5.84, 22.88], [-6.04, -0.32, 23.46], [-1.98, 1.96, 23.99], [-3.77, 4.82, 23.81], [-7.23, -2.72, 24.45], [-4.77, 1.72, 24.58], [-8.36, -0.2, 25.18], [-4.98, -0.33, 24.98], [-5.1, 3.71, 24.94], [-2.94, 1.57, 25.57], [-8.68, -2.16, 25.66], [-3.35, 3.45, 26.07], [-4.3, 5.97, 26.02], [-1.52, 1.38, 26.78], [-9.45, 1.0, 6.6], [-2.43, -2.13, 6.71], [-5.33, 3.39, 6.83], [-3.49, -3.76, 7.3], [-8.28, -0.28, 7.29], [-5.66, 5.17, 7.62], [-5.41, 1.57, 7.51], [-0.67, -0.31, 7.66], [-7.4, 2.04, 8.37], [-4.45, -2.61, 8.54], [-6.44, 4.71, 9.25], [-5.36, -5.56, 9.2], [-3.21, -0.3, 9.41], [-10.73, 0.11, 10.22], [-5.68, -3.8, 10.15], [-8.25, 1.63, 9.99], [-3.35, -2.09, 10.07], [-3.61, -4.04, 10.71], [-5.05, -1.69, 11.01], [-6.81, 1.02, 11.05], [-9.58, 1.06, 11.63], [-2.33, -1.76, 11.73], [-5.67, 3.43, 11.99], [-7.82, 3.74, 12.64], [-8.15, 0.02, 12.64], [-5.32, 5.35, 12.64], [-5.65, 1.63, 12.64], [-0.55, -0.29, 13.3], [-7.46, 1.98, 13.55], [-4.45, -2.69, 13.64], [-6.52, 4.75, 14.21], [-5.4, -5.46, 14.29], [-3.27, -0.29, 14.55], [-10.87, 0.02, 15.2], [-5.75, -3.7, 15.2], [-8.38, 1.63, 15.2], [-3.25, -2.09, 15.2], [-3.6, -4.02, 15.85], [-5.07, -1.74, 16.11], [-6.85, 1.03, 16.19], [-9.58, 1.03, 16.76], [-2.34, -1.74, 16.85], [-5.67, 3.43, 17.1], [-7.82, 3.74, 17.76], [-8.15, 0.02, 17.76], [-5.32, 5.35, 17.76], [-5.65, 1.63, 17.76], [-0.55, -0.29, 18.41], [-7.46, 1.98, 18.66], [-4.45, -2.69, 18.75], [-6.52, 4.75, 19.32], [-5.4, -5.46, 19.4], [-3.27, -0.29, 19.66], [-10.87, 0.02, 20.31], [-5.75, -3.7, 20.31], [-8.38, 1.63, 20.31], [-3.25, -2.09, 20.31], [-3.6, -4.02, 20.97], [-5.08, -1.77, 21.22], [-6.83, 1.05, 21.3], [-9.56, 1.04, 21.89], [-2.33, -1.7, 21.9], [-5.65, 3.42, 22.3], [-2.99, -3.6, 22.9], [-8.09, 0.05, 23.04], [-5.3, 5.37, 22.86], [-5.66, 1.59, 22.86], [-0.52, -0.25, 23.46], [-7.45, 1.95, 23.8], [-4.48, -2.65, 23.91], [-6.61, 5.02, 24.3], [-5.29, -5.64, 24.53], [-3.08, -0.34, 25.22], [-10.32, -0.02, 24.95], [-5.66, -3.76, 24.92], [-8.15, 1.8, 25.59], [-3.23, -2.39, 25.73], [-4.41, -4.11, 26.29], [-4.91, -1.63, 26.39], [-6.81, 3.26, 25.89], [-3.06, 1.08, 44.55], [-7.7, -0.33, 44.59], [-6.7, 3.18, 44.6], [-4.46, -0.64, 44.58], [-3.06, -2.36, 44.35], [-8.5, -2.31, 44.29], [-4.7, -3.79, 44.09], [-1.67, -0.44, 44.27], [-8.0, -4.44, 44.35], [-8.34, 1.72, 44.17], [-4.09, 4.95, 43.0], [-5.93, -0.35, 43.01], [-4.23, 1.47, 42.82], [-5.34, -6.34, 42.78], [-6.3, -4.32, 42.74], [-5.64, 3.2, 42.66], [-7.27, -2.22, 42.52], [-2.2, -2.51, 42.35], [-5.35, 6.73, 42.41], [-7.17, 1.47, 42.34], [-8.93, -2.71, 40.97], [-4.79, -4.06, 40.95], [-4.92, -0.63, 40.97], [-7.76, -4.66, 40.83], [-3.45, 1.3, 40.73], [-8.91, 1.25, 40.8], [-1.93, -0.26, 40.68], [-4.56, 3.31, 40.57], [-9.97, -0.79, 40.62], [-3.42, -2.23, 40.53], [-7.28, 1.29, 39.26], [-6.28, -4.01, 39.2], [-7.66, -2.18, 39.2], [-6.6, 4.92, 38.98], [-5.99, -0.55, 38.93], [-0.54, -0.54, 38.93], [-5.38, -6.02, 38.88], [-4.33, 1.09, 38.67], [-5.71, 2.92, 38.66], [-4.71, -2.38, 38.6], [-8.6, 1.13, 37.28], [-1.99, -0.31, 37.19], [-7.38, -4.38, 37.21], [-10.04, -0.8, 37.13], [-8.52, -2.38, 37.06], [-3.08, -2.33, 37.02], [-4.23, 3.55, 36.97], [-7.1, -0.46, 36.9], [-7.21, 2.96, 36.85], [-3.05, 1.59, 36.79], [-4.77, -2.51, 35.46], [-0.49, -0.34, 35.37], [-9.73, 1.43, 35.35], [-4.72, 1.11, 35.28], [-5.67, 3.18, 35.14], [-6.33, -4.27, 35.14], [-1.82, -2.2, 35.0], [-7.72, -2.53, 34.94], [-6.05, -0.75, 34.91], [-1.77, 1.42, 34.82], [-3.49, -2.69, 33.49], [-4.12, 3.39, 33.44], [-10.35, -0.64, 33.38], [-7.1, 2.8, 33.31], [-8.93, 1.29, 33.22], [-3.45, 1.24, 33.26], [-7.4, -0.29, 33.16], [-5.28, -4.17, 33.07], [-4.55, -0.79, 33.09], [-8.84, -2.22, 33.0], [-1.83, 1.32, 31.72], [-5.6, 3.44, 31.64], [-2.22, -2.22, 31.65], [-7.28, -2.53, 31.42], [-0.56, -0.55, 31.43], [-6.02, -0.57, 31.38], [-4.74, 1.45, 31.29], [-9.78, 1.07, 31.14], [-6.4, -4.53, 31.14], [-4.05, 5.07, 31.19], [-3.19, 1.15, 29.68], [-7.44, -0.39, 29.61], [-6.75, 3.08, 29.58], [-4.61, -0.8, 29.63], [-3.1, -2.37, 29.56], [-8.65, -2.37, 29.5], [-4.93, -3.9, 29.46], [-1.76, -0.46, 29.52], [-7.88, -4.47, 29.33], [-8.49, 1.55, 29.31], [-4.48, 4.93, 28.53], [-5.91, -0.43, 27.87], [-4.36, 1.34, 27.66], [-5.31, -6.38, 28.01], [-6.31, -4.46, 27.72], [-5.53, 3.23, 27.7], [-7.65, -2.24, 27.28], [-2.34, -2.14, 27.39], [-0.57, -0.62, 27.67], [-7.3, 1.2, 27.23]], "relaxed_positions_A": [[-3.99, 1.0, 6.6], [-7.88, -2.13, 6.71], [-5.99, -4.05, 6.83], [-2.83, 3.69, 7.3], [-2.82, -0.28, 7.29], [-6.32, -2.28, 7.62], [-6.07, -5.87, 7.51], [-6.13, -0.31, 7.66], [-1.95, 2.04, 8.37], [-3.79, 4.83, 8.54], [-7.1, -2.74, 9.25], [-4.7, 1.89, 9.2], [-8.66, -0.3, 9.41], [-5.28, 0.11, 10.22], [-5.02, 3.65, 10.15], [-2.8, 1.63, 9.99], [-8.8, -2.09, 10.07], [-2.95, 3.41, 10.71], [-4.39, 5.75, 11.01], [-1.36, 1.02, 11.05], [-4.13, 1.06, 11.63], [-7.79, -1.76, 11.73], [-6.33, -4.02, 11.99], [-8.48, -3.7, 12.64], [-2.69, 0.02, 12.64], [-5.98, -2.09, 12.64], [-6.31, -5.82, 12.64], [-6.0, -0.29, 13.3], [-2.01, 1.98, 13.55], [-3.79, 4.75, 13.64], [-7.18, -2.69, 14.21], [-4.74, 1.98, 14.29], [-8.73, -0.29, 14.55], [-5.42, 0.02, 15.2], [-5.09, 3.74, 15.2], [-2.92, 1.63, 15.2], [-8.71, -2.09, 15.2], [-2.94, 3.43, 15.85], [-4.41, 5.71, 16.11], [-1.4, 1.03, 16.19], [-4.12, 1.03, 16.76], [-7.79, -1.74, 16.85], [-6.33, -4.02, 17.1], [-8.48, -3.7, 17.76], [-2.69, 0.02, 17.76], [-5.98, -2.09, 17.76], [-6.31, -5.82, 17.76], [-6.0, -0.29, 18.41], [-2.01, 1.98, 18.66], [-3.79, 4.75, 18.75], [-7.18, -2.69, 19.32], [-4.74, 1.98, 19.4], [-8.73, -0.29, 19.66], [-5.42, 0.02, 20.31], [-5.09, 3.74, 20.31], [-2.92, 1.63, 20.31], [-8.71, -2.09, 20.31], [-2.94, 3.43, 20.97], [-4.42, 5.71, 21.17], [-1.39, 1.08, 21.34], [-4.1, 1.02, 21.91], [-7.8, -1.73, 21.96], [-6.35, -4.03, 22.27], [-8.48, -3.7, 22.95], [-2.65, -0.06, 23.03], [-6.0, -2.12, 22.85], [-6.29, -5.84, 22.89], [-6.03, -0.33, 23.47], [-1.98, 1.95, 24.01], [-3.75, 4.81, 23.81], [-7.22, -2.72, 24.46], [-4.78, 1.72, 24.58], [-8.36, -0.21, 25.2], [-5.0, -0.31, 25.0], [-5.07, 3.71, 24.93], [-2.96, 1.58, 25.6], [-8.68, -2.15, 25.65], [-3.36, 3.45, 26.08], [-4.31, 5.94, 26.02], [-1.54, 1.41, 26.81], [-9.45, 1.0, 6.6], [-2.43, -2.13, 6.71], [-5.33, 3.39, 6.83], [-3.49, -3.76, 7.3], [-8.28, -0.28, 7.29], [-5.66, 5.17, 7.62], [-5.41, 1.57, 7.51], [-0.67, -0.31, 7.66], [-7.4, 2.04, 8.37], [-4.45, -2.61, 8.54], [-6.44, 4.71, 9.25], [-5.36, -5.56, 9.2], [-3.21, -0.3, 9.41], [-10.73, 0.11, 10.22], [-5.68, -3.8, 10.15], [-8.25, 1.63, 9.99], [-3.35, -2.09, 10.07], [-3.61, -4.04, 10.71], [-5.05, -1.69, 11.01], [-6.81, 1.02, 11.05], [-9.58, 1.06, 11.63], [-2.33, -1.76, 11.73], [-5.67, 3.43, 11.99], [-7.82, 3.74, 12.64], [-8.15, 0.02, 12.64], [-5.32, 5.35, 12.64], [-5.65, 1.63, 12.64], [-0.55, -0.29, 13.3], [-7.46, 1.98, 13.55], [-4.45, -2.69, 13.64], [-6.52, 4.75, 14.21], [-5.4, -5.46, 14.29], [-3.27, -0.29, 14.55], [-10.87, 0.02, 15.2], [-5.75, -3.7, 15.2], [-8.38, 1.63, 15.2], [-3.25, -2.09, 15.2], [-3.6, -4.02, 15.85], [-5.07, -1.74, 16.11], [-6.85, 1.03, 16.19], [-9.58, 1.03, 16.76], [-2.34, -1.74, 16.85], [-5.67, 3.43, 17.1], [-7.82, 3.74, 17.76], [-8.15, 0.02, 17.76], [-5.32, 5.35, 17.76], [-5.65, 1.63, 17.76], [-0.55, -0.29, 18.41], [-7.46, 1.98, 18.66], [-4.45, -2.69, 18.75], [-6.52, 4.75, 19.32], [-5.4, -5.46, 19.4], [-3.27, -0.29, 19.66], [-10.87, 0.02, 20.31], [-5.75, -3.7, 20.31], [-8.38, 1.63, 20.31], [-3.25, -2.09, 20.31], [-3.6, -4.02, 20.97], [-5.08, -1.77, 21.22], [-6.83, 1.04, 21.3], [-9.56, 1.05, 21.9], [-2.32, -1.7, 21.9], [-5.65, 3.42, 22.31], [-2.99, -3.62, 22.89], [-8.1, 0.04, 23.02], [-5.3, 5.37, 22.86], [-5.66, 1.59, 22.86], [-0.51, -0.25, 23.46], [-7.47, 1.92, 23.79], [-4.47, -2.68, 23.9], [-6.6, 5.04, 24.3], [-5.28, -5.64, 24.55], [-3.09, -0.34, 25.23], [-10.32, -0.03, 24.96], [-5.65, -3.76, 24.92], [-8.16, 1.81, 25.58], [-3.24, -2.39, 25.71], [-4.39, -4.1, 26.3], [-4.93, -1.65, 26.36], [-6.83, 3.27, 25.83], [-3.07, 1.08, 44.67], [-7.71, -0.34, 44.71], [-6.71, 3.18, 44.72], [-4.47, -0.64, 44.7], [-3.07, -2.36, 44.47], [-8.51, -2.31, 44.4], [-4.71, -3.79, 44.21], [-1.68, -0.45, 44.39], [-8.01, -4.44, 44.47], [-8.35, 1.72, 44.29], [-4.1, 4.95, 43.11], [-5.94, -0.35, 43.12], [-4.24, 1.47, 42.93], [-5.35, -6.34, 42.89], [-6.31, -4.32, 42.86], [-5.65, 3.2, 42.78], [-7.28, -2.22, 42.64], [-2.21, -2.51, 42.47], [-5.36, 6.73, 42.52], [-7.18, 1.46, 42.45], [-8.94, -2.71, 41.08], [-4.8, -4.06, 41.07], [-4.93, -0.63, 41.08], [-7.77, -4.66, 40.95], [-3.46, 1.3, 40.84], [-8.92, 1.25, 40.91], [-1.94, -0.26, 40.79], [-4.57, 3.31, 40.69], [-9.98, -0.8, 40.73], [-3.43, -2.23, 40.65], [-7.29, 1.29, 39.38], [-6.29, -4.01, 39.31], [-7.67, -2.18, 39.31], [-6.62, 4.92, 39.1], [-6.0, -0.55, 39.05], [-0.55, -0.55, 39.05], [-5.39, -6.02, 39.0], [-4.34, 1.09, 38.79], [-5.72, 2.92, 38.78], [-4.72, -2.38, 38.72], [-8.61, 1.13, 37.4], [-2.0, -0.31, 37.31], [-7.39, -4.38, 37.33], [-10.05, -0.8, 37.24], [-8.53, -2.38, 37.17], [-3.09, -2.33, 37.13], [-4.24, 3.55, 37.08], [-7.11, -0.46, 37.01], [-7.22, 2.96, 36.96], [-3.06, 1.59, 36.9], [-4.78, -2.52, 35.57], [-0.5, -0.34, 35.49], [-9.74, 1.43, 35.46], [-4.73, 1.1, 35.39], [-5.68, 3.17, 35.25], [-6.34, -4.27, 35.26], [-1.83, -2.2, 35.12], [-7.73, -2.53, 35.05], [-6.06, -0.76, 35.02], [-1.78, 1.42, 34.94], [-3.5, -2.69, 33.6], [-4.13, 3.39, 33.55], [-10.36, -0.64, 33.5], [-7.11, 2.8, 33.43], [-8.94, 1.29, 33.34], [-3.46, 1.24, 33.37], [-7.41, -0.29, 33.27], [-5.29, -4.17, 33.18], [-4.56, -0.79, 33.2], [-8.85, -2.23, 33.11], [-1.84, 1.34, 31.78], [-5.61, 3.44, 31.71], [-2.26, -2.21, 31.71], [-7.29, -2.51, 31.5], [-0.58, -0.55, 31.5], [-6.02, -0.56, 31.45], [-4.74, 1.43, 31.38], [-9.77, 1.06, 31.2], [-6.4, -4.52, 31.2], [-4.06, 5.05, 31.26], [-3.21, 1.18, 29.71], [-7.44, -0.4, 29.63], [-6.73, 3.05, 29.62], [-4.62, -0.77, 29.65], [-3.1, -2.36, 29.59], [-8.67, -2.35, 29.55], [-4.95, -3.88, 29.48], [-1.76, -0.44, 29.56], [-7.89, -4.45, 29.36], [-8.49, 1.55, 29.34], [-4.53, 4.96, 28.58], [-5.92, -0.43, 27.87], [-4.33, 1.31, 27.6], [-5.3, -6.35, 27.97], [-6.32, -4.39, 27.72], [-5.55, 3.23, 27.68], [-7.67, -2.23, 27.29], [-2.36, -2.17, 27.39], [-0.6, -0.6, 27.67], [-7.3, 1.25, 27.23]], "largest_force_eV_per_A": 0.049}, "notes_on_the_results": {"warnings": ["The joined cell has rearranged, moving an atom of O in LiTaO₃ by 2.3 Å, and another search could end elsewhere.", "The crystals have begun to react or mix, and the values include that. These atoms have lost at least half of their shortest bonds to their own crystal, and are bonded to the other: 1 O of LiTaO₃ (from Li to Gd).", "Alone, the slab of LiTaO₃ has rearranged, moving an atom of O by 2.8 Å. Its bare levels are that slab's, and the work is measured against it.", "The method joins the film to the table's slab again only where under 0.5 J/m² of work is left, so this joined cell is the search's own, and may not be the lowest. A lower one would have a higher work, and could have another line-up and dipole.", "The comparison with measurements had each search's own bare slabs and joined cell, so it doesn't test a work that is found this way."], "why_null": "Values of lattice_lengths_A and fit that aren't known to be sound are left out."}, "run_times": ["structure search with the learned potential PET-MAD and D3 (260 atoms): 1,156 s on 16 vCPUs (AMD EPYC).", "r²SCAN+rVV10 potentials and edges of a bulk crystal in our DFT code (10 atoms): 17 s on 16 vCPUs (Intel Xeon).", "HSE06 band edges of a bulk crystal in our DFT code (10 atoms): 10 s on 16 vCPUs (AMD EPYC).", "r²SCAN+rVV10 potentials and edges of a bulk crystal in our DFT code (40 atoms): 15 s on 16 vCPUs (AMD EPYC).", "HSE06 band edges of a bulk crystal in our DFT code (40 atoms): 206 s on 60 vCPUs (AMD EPYC).", "r²SCAN+rVV10 relaxation of a slab in our DFT code, 6 runs (100 to 260 atoms): 291 to 6,921 s each on 16 vCPUs (Intel Xeon).", "r²SCAN+rVV10 single point of a slab in our DFT code, 5 runs (100 to 260 atoms): 177 to 3,387 s each on 16 vCPUs (Intel Xeon).", "r²SCAN+rVV10 relaxation of a slab in our DFT code, 2 runs (160 atoms): 70 to 162 s each on 16 vCPUs (AMD EPYC, Intel Xeon).", "r²SCAN+rVV10 single point of a slab in our DFT code, 2 runs (160 atoms): 53 to 85 s each on 16 vCPUs (AMD EPYC).", "r²SCAN+rVV10 single point of the table's slab in our DFT code (160 atoms): 176 s on 16 vCPUs (Intel Xeon).", "HSE06 band edges of LiTaO₃, at listed points and over the zone, in our DFT code (10 atoms): 19 s on 16 vCPUs (AMD EPYC).", "HSE06 band edges of Gd₂O₃, at listed points and over the zone, in our DFT code (40 atoms): 57 s on 16 vCPUs (Intel Xeon)."]}